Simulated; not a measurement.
{"title": "Diffusion of Ta through Mo₃Si, as an interstitial", "series": ["Guests in Mo₃Si, between the sites", "Ta in silicides, between the sites"], "method": "Plane-wave PAW DFT in our DFT code, in a neutral periodic cell of the ideal crystal, of fixed size, at 0 K, with no zero-point energy or spin–orbit coupling. The learned potential PET-MAD-S 1.6 proposed starting structures, and gives none of the values. r²SCAN relaxed them with quicker settings: a 2×2×2 k-mesh, a smearing of 0.2 eV, coarser grids, larger cores for a host's late metals, and plane waves that fade out around 390 eV. r²SCAN's energies are single points at those structures, on a 5×5×5 mesh (interpolated from a coarser one) with that cutoff at 450 eV and a search for lower electronic and magnetic states, and are extrapolated from a smearing of 0.1 eV to none. PBEsol, RPBE and optB86b-vdW gave single points on the coarse mesh, with spin only where r²SCAN has moments and with those structures stretched to each one's own lattice, and take r²SCAN's correction for the mesh. Tantalum has 13 valence electrons.", "search": "The potential found 27 forms and tried 120 paths between them. r²SCAN then made 30 relaxations, screened the saddles that could matter by single points, and made 18 climbing-image elastic bands, from bent starts. No saddle's vibrations were calculated. The search lets the guest push out a host atom that stays near, but adds no other defect to the ideal crystal. This is diffusion through the perfect lattice, while in a real film grain boundaries are often much faster.", "definitions": "The migration barrier is the highest saddle of the lowest path found on which the guest can travel without end, over the defect's lowest form. The highest saddle over the guest's own element is the solution energy plus the barrier. The guest comes from body-centred cubic Ta. A relaxation volume is by how much the defect would swell a free crystal, and directions are on the conventional cell's three axes.", "known_errors": "Interstitials' barriers in compounds haven't been checked against measurements. In tests, a final mesh 1.6 times as dense moved 9 barriers by 0.01 eV on average (0.4% of their size, and 0.03 eV at most), and 21 vacancies' formation energies by 0.03 eV on average (1.4% of their size, and 0.13 eV at most). Cells of twice the size moved 14 barriers by 0.09 eV on average (3.0% of their size, and 0.39 eV at most), and 12 vacancies' formation energies by 0.07 eV on average (2.3% of their size, and 0.29 eV at most). VASP in our DFT code's place moved 7 barriers by 0.01 eV on average (0.3% of their size, and 0.02 eV at most), and 4 vacancies' formation energies by 0.01 eV on average (0.3% of their size, and 0.02 eV at most). The search can miss a lower path or form. Of 53 routes that a test searched again, twice as hard and with other potentials, 4 ended with a saddle or a resting form over 0.1 eV lower, and 2 with one that much higher, by up to 23% of the barrier. ", "host": {"name": "Mo₃Si", "structure": "Cr₃Si type (A15)", "space_group": "Pm-3n (223)", "r²SCAN lattice constants, Å": [4.884, 4.884, 4.884], "r²SCAN bulk modulus, GPa": 264, "supercell": "128 sites, at least 13.81 Å from their images", "formation energy, eV per atom": {"r²SCAN": -0.33, "PBEsol": -0.37, "RPBE": -0.31, "optB86b-vdW": -0.31}, "r²SCAN mean Bader charges, e": {"Mo": 0.21, "Si": -0.62}, "r²SCAN chemical potentials, in eV from the pure elements'": {"Mo-rich": {"Mo": 0.0, "Si": -1.32}, "Si-rich": {"Mo": -0.44, "Si": 0.0}}}, "values": {"migration barrier, eV": {"r²SCAN": 2.11, "PBEsol": 1.99, "RPBE": 2.06, "optB86b-vdW": 1.97}, "solution energy, eV": {"r²SCAN": 7.29, "PBEsol": 7.23, "RPBE": 6.65, "optB86b-vdW": 6.86}, "highest saddle over the guest's own element, eV": {"r²SCAN": 9.4, "PBEsol": 9.22, "RPBE": 8.72, "optB86b-vdW": 8.84}, "directions": "That barrier is for travel in all three dimensions.", "with the guest never resting on a host atom's site": {"lowest such form over the lowest of all, eV": {"r²SCAN": 1.56, "PBEsol": 1.47, "RPBE": 1.58, "optB86b-vdW": 1.48}, "migration barrier from that form, eV": {"r²SCAN": 0.94, "PBEsol": 0.97, "RPBE": 0.93, "optB86b-vdW": 0.96}}, "agreement": "r²SCAN, PBEsol, RPBE and optB86b-vdW put the migration barrier from 1.97 to 2.11 eV, a spread of 7% of r²SCAN's value."}, "rates": {"about": "Each is log₁₀ of a rate in s⁻¹, as ν exp(−E/kT) with that functional's energy. ν is 3.3 THz, the frequency in a sine-shaped well of the limiting hop's r²SCAN height, length and mass. That leaves out the entropy and the number of equivalent hops, which can add two or more decades, and an error of 0.1 eV is 0.75 decades at 400 °C.", "one interstitial's passages over the highest saddle": {"100 °C": {"r²SCAN": -16.0, "PBEsol": -14.4, "RPBE": -15.3, "optB86b-vdW": -14.1}, "400 °C": {"r²SCAN": -3.3, "PBEsol": -2.4, "RPBE": -2.9, "optB86b-vdW": -2.2}, "800 °C": {"r²SCAN": 2.6, "PBEsol": 3.2, "RPBE": 2.8, "optB86b-vdW": 3.3}}}, "the lowest form, in r²SCAN": {"form": "The guest is on a site of Mo, 0.08 Å from its centre. Empty or shared site: Mo (2.9 Å from the guest). An atom of Mo (2.8 Å from the guest) stands on a site of Si. An atom of Si (2.9 Å from the guest) lies off the sites, 2.29 Å from an atom of Mo. An atom of Mo (3.5 Å from the guest) lies off the sites, 2.29 Å from an atom of Si.", "guest's nearest atoms' distances, Å": {"Mo": [2.51, 2.54, 2.77, 2.96, 3.01, 3.03, 3.04, 3.06, 3.06, 3.07], "Si": [2.7, 2.75, 2.8, 2.87]}, "guest's Bader charge, e": 0.88, "guest's Bader volume, Å³": 13.9, "guest's moment, μB": 0.0, "relaxation volume, Å³": 28.4, "atoms around the guest (x y z from it, Å)": "Mo -2.51 0.00 0.11; Mo 2.54 0.11 0.18; Si -1.49 0.17 -2.25; Si 1.22 2.46 0.06; Mo 1.21 -2.49 0.15; Si -1.23 0.01 2.51; Si 1.92 -1.19 -1.77; Mo 1.24 1.17 -2.42; Mo -1.25 2.49 -1.15; Mo -1.23 2.45 1.30; Mo -1.29 -2.42 1.31; Mo -1.39 -2.48 -1.13; Mo 1.20 1.25 2.53; Mo 1.21 -1.18 2.56; Mo 0.19 -1.21 -3.28"}, "the highest saddle, in r²SCAN": {"on a hop in which": "an atom of Mo moves 1.34 Å and the guest moves 1.29 Å", "guest's nearest atoms' distances, Å": {"Mo": [2.27, 2.44, 2.45, 2.72, 2.73, 2.92, 2.95], "Si": [2.48, 2.49]}, "guest's Bader charge, e": 0.36, "guest's Bader volume, Å³": 14.0, "guest's moment, μB": 0.0, "relaxation volume, Å³": 28.9, "atoms around the guest (x y z from it, Å)": "Mo -1.63 0.00 -1.58; Mo 1.91 1.48 0.37; Mo 0.34 -1.46 1.94; Si 1.82 -1.38 -0.96; Si -0.98 1.37 1.84; Mo -0.84 -2.45 -0.83; Mo -0.86 2.46 -0.81; Mo 1.65 1.25 -2.06; Mo -2.09 -1.24 1.67; Mo 2.77 -1.20 1.60; Mo 1.57 1.21 2.80"}, "path": {"about": "Energies here are r²SCAN's with the quicker settings, over form A, which is the lowest with the final ones. These hops can be repeated without end, and each round advances the guest by 2.82 Å along [1 1 -1] on average.", "forms": {"A": {"energy, eV": 0.0, "form": "The guest is on a site of Mo, 0.08 Å from its centre. Empty or shared site: Mo (2.9 Å from the guest). An atom of Mo (2.8 Å from the guest) stands on a site of Si. An atom of Si (2.9 Å from the guest) lies off the sites, 2.29 Å from an atom of Mo. An atom of Mo (3.5 Å from the guest) lies off the sites, 2.29 Å from an atom of Si."}, "B": {"energy, eV": -0.02, "form": "The guest is on a site of Mo, 0.12 Å from its centre. Empty or shared site: Mo (2.3 Å from the guest). An atom of Mo (2.8 Å from the guest) stands on a site of Si. An atom of Si (2.6 Å from the guest) lies off the sites, 2.3 Å from an atom of Mo. An atom of Mo (2.6 Å from the guest) lies off the sites, 2.3 Å from an atom of Si."}, "C": {"energy, eV": 0.25, "form": "The guest is on a site of Mo, 0.03 Å from its centre. An atom of Mo (3.5 Å from the guest) lies off the sites, 2.28 Å from an atom of Si."}, "D": {"energy, eV": 0.99, "form": "The guest is on a site of Mo, 0.48 Å from its centre. An atom of Mo (2.4 Å from the guest) lies off the sites, 2.27 Å from an atom of Si."}, "E": {"energy, eV": 1.54, "form": "The guest lies off the sites, 1.72 Å from the nearest."}, "F": {"energy, eV": 0.19, "form": "The guest is on a site of Mo, 0.04 Å from its centre. An atom of Mo (2.8 Å from the guest) lies off the sites, 2.28 Å from an atom of Si."}, "G": {"energy, eV": 0.35, "form": "The guest is on a site of Mo, 0.04 Å from its centre. An atom of Mo (3.1 Å from the guest) lies off the sites, 2.29 Å from an atom of Si."}}, "hops": [{"from": "B", "to": "C", "in which": "an atom of Si moves 1.83 Å, an atom of Mo moves 1.63 Å and an atom of Mo moves 1.31 Å", "top, eV": 1.7}, {"from": "C", "to": "D", "in which": "an atom of Mo moves 1.87 Å", "top, eV": 1.39}, {"from": "D", "to": "E", "in which": "an atom of Mo moves 1.34 Å and the guest moves 1.29 Å", "top, eV": 2.08}, {"from": "E", "to": "D", "in which": "an atom of Mo moves 1.34 Å and the guest moves 1.29 Å", "top, eV": 2.08}, {"from": "D", "to": "C", "in which": "an atom of Mo moves 1.87 Å", "top, eV": 1.39}, {"from": "C", "to": "F", "in which": "an atom of Mo moves 1.26 Å and an atom of Mo moves 1.24 Å", "top, eV": 0.85}, {"from": "F", "to": "G", "in which": "an atom of Mo moves 1.26 Å and an atom of Mo moves 1.26 Å", "top, eV": 0.8}, {"from": "G", "to": "F", "in which": "an atom of Mo moves 0.71 Å", "top, eV": 0.4}, {"from": "F", "to": "C", "in which": "an atom of Mo moves 1.26 Å and an atom of Mo moves 1.24 Å", "top, eV": 0.85}, {"from": "C", "to": "B", "in which": "an atom of Si moves 1.83 Å, an atom of Mo moves 1.63 Å and an atom of Mo moves 1.31 Å", "top, eV": 1.7}]}, "run_times": ["r²SCAN relaxation of the perfect supercell, in our DFT code (128 atoms): 153 s on 16 vCPUs (Intel Xeon).", "r²SCAN single points at the full cutoff, on the fine mesh with a search for lower electronic states, and on the coarse mesh, in our DFT code, 6 runs (128 to 129 atoms): 42 to 50 s each on one H100.", "single points in PBEsol, RPBE, optB86b-vdW, in our DFT code, 2 runs (128 to 129 atoms): 12 to 35 s each on one H100.", "relaxations of a reference crystal or molecule in each functional, in our DFT code, 8 runs (1 to 8 atoms): 5 to 21 s each on 8 vCPUs (AMD EPYC).", "a search for forms and paths with the learned potential PET-MAD-S 1.6, which only proposes structures, 2 runs (129 atoms): 2,745 to 3,361 s each on 8 vCPUs (AMD EPYC, Intel Xeon).", "a stretch of the search for the lowest path, which is many r²SCAN relaxations and elastic bands, in our DFT code (129 atoms): 878 s on one H100."]}